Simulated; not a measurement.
{"film": "amorphous In–Ga–Zn oxide (In:Ga:Zn = 4:2:3)", "defect": "two H in an oxygen vacancy", "series": "Pairs of H in oxygen vacancies in amorphous In–Ga–Zn oxide (In:Ga:Zn = 4:2:3), from site to site", "method": "Plane-wave PAW DFT in our DFT code, at the one k-point (¼, ¼, ¼) and at the film's own fixed lattice. r²SCAN found the structures, with the middle of a smooth cutoff at 330 eV in the searches and then at 540 eV. HSE06, DD-PBE0 and HISS are single points at those structures, at 510 eV. DD-PBE0 has 1/ε∞ = 0.267 of exact exchange, by the film's calculated ε∞, and HISS is a double range-separated hybrid. An even number of electrons was relaxed without spin, and then tested for a lower magnetic state in r²SCAN, but in the hybrids only at saddles with a narrow gap. \"HSE06, relaxed\" is no single point, but has each structure converged again in HSE06. At each charge DFT relaxed starting structures about the site, and for a full shell that stayed there a learned potential proposed more. The lowest form at the site was taken, which needn't be the lowest in the cell. Where hops were searched, it then settled, step by step, into any lower minimum that it reaches with its electrons kept, either over less than 0.2 eV or, if that minimum is no hop away, by a way no higher than its lowest hop. Values are for the settled form unless they say otherwise. At charge 0 only forms with both H on metals were searched, and others may lie lower. At +2, which was searched less widely, the pair is H₂, or one H on metal with a hydroxyl near it. A hop moves an O or H by over 1.5 Å to another site, or changes what an H is bonded to. It keeps any trapped electrons at every minimum and saddle on its way, and in r²SCAN has a barrier back of at least 0.15 eV. Its barrier is r²SCAN's highest saddle over the start, with no zero-point energy or correction for images. Where it has several, those within 0.1 eV of that one were tested too, and some lower ones, as where its prefactor is large. Its rate adds the waiting time over any of them that lengthens the wait by a quarter or more in some method. An untested one may still be the slowest. A rate is along that one way, and counts no time in any minimum but the start. A hop's end may fall further. A single hop may be undone, so these aren't the activation energies of diffusion. Climbing-image nudged elastic bands (NEBs) ran towards the likeliest neighbouring minima. A saddle was sought at each hump, and any that converged was relaxed down both sides, until saddles, or NEBs with no hump, joined the two ends, or a few rounds had run. The lowest hops found are given, with each sort of end in turn. Rates are from harmonic transition-state theory with quantum modes and no thermal expansion, times Skodje and Truhlar's tunnelling factor for a parabolic barrier. A prefactor is one saddle's rate divided by exp(−barrier/kT), so it includes the zero-point energy, which the barrier leaves out. Every method's rate has r²SCAN's prefactor, in which any other mode within 15 cm⁻¹ of zero counts as 15. The modes are the whole cell's, at the lower cutoff. Structures and charges are r²SCAN's. In, Ga and Zn count as bonded to O within 2.65, 2.35 and 2.5 Å, and to H within 2.45, 2.2 and 2.25. A bond to O is broken or made if it passes that by 0.15 Å on both sides. Coordinates are in Å from the O, the vacant site, the H or the middle of two H.", "film's_making": "The film is modelled by 6 cubic, periodic and stoichiometric cells of 168 atoms, with no surface and no hydrogen of their own. A learned potential cooled each from a melt, at 10 K/ps from 1,900 to 700 K, at no pressure. 2 more of this film's cells were dropped for beginning to crystallise. r²SCAN relaxed the cells to zero pressure, though a cube keeps a shear stress of about 1 GPa, and aged them: it put a vacancy (neutral, and +2) or a proton at each O, or a hydride beside each metal atom, relaxed, undid that and relaxed again, and kept any form that was over 0.04 eV lower with no O–O or metal–metal bond. A wider search can still find lower ones. A sputtered or ALD film isn't made so, and its structure may differ.", "known_errors": "At 34 sites r²SCAN's search was repeated with twice the effort and another seed. Of their 50 lowest barriers, 37 stayed within 0.05 eV. The rest moved by a median of 24%, and three several-fold, mostly as the defect began in another form. At the full cutoff and with opposite finite differences, 12 hops' r²SCAN prefactors moved by 0.08 of a decade (root mean square; 20%), but the harmonic approximation itself wasn't tested. Converged again in cells eight times as large, in r²SCAN at the lower cutoff, 61 barriers moved by 0.10 eV (root mean square; 12% of their mean), and most where the defect rearranges the film widely. Nine more had saddles whose filled level lay over r²SCAN's conduction edge or within 0.3 eV of it, and at least four of those ionised. Even with their electrons kept at the defect, the nine fell by 25% on average (17% in HSE06 at those structures), and two by over 75%. At the same structures, 31 r²SCAN barriers differed in VASP by 0.05 eV (root mean square; 6%). Against the RPA at the same structures, 36 barriers of defects with H were on average 12% lower in r²SCAN, and 7 to 8% in HSE06 and DD-PBE0, while HISS's scattered by 12%. For 24 of bare vacancies, the root mean square difference was 5% in HSE06 and DD-PBE0, 10% in r²SCAN and 14% in HISS.", "lab_check": "We found no measured barrier or rate that is known to be this defect's, so these values are unchecked. Models of films' anneals and transistors' drift that were built on like calculations have missed their tests against measurements.", "cell": {"atoms": "In32 Ga16 Zn24 O96", "side_Å": 12.96, "film's_density_g/cm³": 6.04}, "site": "cell 4, site 127 (In3Zn), an O that was chosen at random, apart from its cell's others", "charges": [{"charge": "0", "start": {"vacant_O_site_in_the_perfect_film": {"its_metals_(and_how_many_O_each_has)": "Zn at 2.08 Å (5 O), In at 2.11 Å (6 O), In at 2.18 Å (6 O), In at 2.21 Å (6 O)", "Bader_charge_e": -1.29, "electron's_potential_energy_over_the_mean_at_O_eV": 0.21}, "hydrogen_is": "two H on metals", "hydrogen": [{"nearest_O_Å": 2.432, "its_metals": "In at 1.84 Å (5 O), Ga at 1.87 Å (4 O)", "other_H_Å": 2.156, "Bader_charge_e": -0.47}, {"nearest_O_Å": 2.521, "its_metals": "In at 1.81 Å (5 O), Zn at 1.99 Å (4 O)", "other_H_Å": 2.156, "Bader_charge_e": -0.44}]}, "search": "31 relaxations at neighbouring places, 15 NEBs and 21 saddles", "ionising": "It can give electrons to the conduction band, as it becomes H₂. In r²SCAN the lowest such way found has its top 0.92 eV over the start. That is only an upper bound, and has no rate, since the band lies well over its true edge at this k-point.", "hops": [{"hop": "H moves among the metals", "saddles_on_the_way": 1, "H_moves_Å": [1.18, 2.4], "film's_change": {"furthest_move": "O by 1.36 Å", "move_over_0.5_Å": "1 O", "bonds_broken": "2 In–O and 1 Zn–O", "bonds_made": "3 In–O"}, "saddle": {"its_unstable_mode_moves_most": "O", "hydrogen": [{"nearest_O_Å": 2.536, "its_metals": "In at 1.90 Å (5 O), In at 2.03 Å (5 O)", "other_H_Å": 2.202, "Bader_charge_e": -0.49}, {"nearest_O_Å": 2.472, "its_metals": "In at 1.71 Å (4 O)", "other_H_Å": 2.202, "Bader_charge_e": -0.34}], "moving_O's_metals": "Ga at 1.81 Å (4 O), Zn at 1.97 Å (4 O)", "atoms_within_3.5_Å_of_the_moving_O_xyz": "O 0.00 0.00 0.00; Ga -1.36 -0.95 0.70; Zn 1.07 1.62 0.32; H 0.25 0.67 2.37; O 1.67 1.35 -1.66; In -0.46 1.48 -2.25; O -0.36 2.76 -0.51; O -0.32 -0.55 -2.77; O -2.76 0.23 0.91; In 1.06 -0.80 2.69; O -2.14 -2.11 -0.52; In -2.18 2.14 0.34; In 1.81 -0.73 -2.38; O -0.95 -1.94 2.29; Zn -1.98 -1.40 -2.36", "imaginary_wavenumber_cm⁻¹": 106}, "end": {"hydrogen_is": "two H on metals", "hydrogen": [{"nearest_O_Å": 2.613, "its_metals": "In at 1.88 Å (5 O), In at 2.11 Å (5 O)", "other_H_Å": 3.004, "Bader_charge_e": -0.5}, {"nearest_O_Å": 2.412, "its_metals": "In at 1.77 Å (4 O), Zn at 1.77 Å (4 O)", "other_H_Å": 3.004, "Bader_charge_e": -0.39}]}, "end_over_the_start_eV": {"r²SCAN": 0.07, "HSE06": 0.04, "DD-PBE0": 0.01, "HISS": -0.15, "HSE06, relaxed": 0.04}, "barrier_eV": {"r²SCAN": 0.32, "HSE06": 0.23, "DD-PBE0": 0.22, "HISS": 0.11, "HSE06, relaxed": 0.24}, "barrier's_range_across_methods": {"eV": 0.2, "percent_of_their_mean": 90}, "zero-point_change_eV": 0.02, "rates": {"100 °C": {"prefactor_THz": 3.0, "log10_of_the_rate_per_second": {"r²SCAN": 8.2, "HSE06": 9.3, "DD-PBE0": 9.5, "HISS": 10.9, "HSE06, relaxed": 9.3}, "range_in_decades": 2.7, "H's_rate_over_D's": 1.0}, "250 °C": {"prefactor_THz": 3.7, "log10_of_the_rate_per_second": {"r²SCAN": 9.5, "HSE06": 10.3, "DD-PBE0": 10.5, "HISS": 11.5, "HSE06, relaxed": 10.3}, "range_in_decades": 1.9, "H's_rate_over_D's": 1.0}, "400 °C": {"prefactor_THz": 4.1, "log10_of_the_rate_per_second": {"r²SCAN": 10.2, "HSE06": 10.9, "DD-PBE0": 11.0, "HSE06, relaxed": 10.8}, "range_in_decades": 0.7, "H's_rate_over_D's": 1.0}}, "notes": ["No rate is given where the highest saddle counted, with its zero-point energy, is under 2kT, or where it would pass kT/h, as the theory then fails."]}, {"hop": "H moves among the metals", "saddles_on_the_way": 2, "H_moves_Å": [3.36, 0.97], "film's_change": {"furthest_move": "O by 0.63 Å", "move_over_0.5_Å": "1 O", "bonds_broken": "1 In–O and 1 Zn–O", "bonds_made": "1 In–O and 1 Zn–O"}, "saddle": {"its_unstable_mode_moves_most": "H", "hydrogen": [{"nearest_O_Å": 2.193, "its_metals": "Zn at 1.62 Å (3 O), Ga at 1.86 Å (4 O), Zn at 2.08 Å (4 O)", "other_H_Å": 3.408, "Bader_charge_e": -0.42}, {"nearest_O_Å": 2.599, "its_metals": "In at 1.90 Å (5 O), In at 2.13 Å (5 O), In at 2.43 Å (5 O)", "other_H_Å": 3.408, "Bader_charge_e": -0.49}], "atoms_within_3.5_Å_of_the_moving_H_xyz": "H 0.00 0.00 0.00; Zn -0.62 1.36 -0.61; Ga 1.81 0.31 0.30; Zn -0.68 -1.58 -1.16; O -1.79 -1.10 0.63; O 1.38 -1.21 1.40; O 1.37 1.37 -1.26; In -0.67 -1.61 2.37; O -0.21 -0.81 -2.84; O 2.11 1.24 1.88; O -1.25 2.92 0.36; O -1.95 1.55 -2.02; Zn 1.34 0.32 -2.98; O -0.42 -3.34 -0.28; H 1.79 -2.54 -1.39", "imaginary_wavenumber_cm⁻¹": 96}, "end": {"hydrogen_is": "two H on metals", "hydrogen": [{"nearest_O_Å": 2.423, "its_metals": "Zn at 1.68 Å (4 O), Ga at 1.84 Å (4 O)", "other_H_Å": 4.51, "Bader_charge_e": -0.48}, {"nearest_O_Å": 2.604, "its_metals": "In at 1.92 Å (5 O), In at 2.28 Å (5 O), In at 2.28 Å (5 O)", "other_H_Å": 4.51, "Bader_charge_e": -0.5}]}, "end_over_the_start_eV": {"r²SCAN": 0.18, "HSE06": 0.17, "DD-PBE0": 0.16, "HISS": 0.14, "HSE06, relaxed": 0.17}, "barrier_eV": {"r²SCAN": 0.54, "HSE06": 0.41, "DD-PBE0": 0.39, "HISS": 0.21, "HSE06, relaxed": 0.42}, "barrier's_range_across_methods": {"eV": 0.33, "percent_of_their_mean": 84}, "zero-point_change_eV": 0.05, "rates": {"100 °C": {"prefactor_THz": 3.6, "log10_of_the_rate_per_second": {"r²SCAN": 5.3, "HSE06": 7.0, "DD-PBE0": 7.3, "HISS": 9.7, "HSE06, relaxed": 6.9}, "range_in_decades": 4.4, "H's_rate_over_D's": 1.1}, "250 °C": {"prefactor_THz": 5.0, "log10_of_the_rate_per_second": {"r²SCAN": 7.5, "HSE06": 8.8, "DD-PBE0": 9.0, "HISS": 10.7, "HSE06, relaxed": 8.7}, "range_in_decades": 3.2, "H's_rate_over_D's": 1.1}, "400 °C": {"prefactor_THz": 5.7, "log10_of_the_rate_per_second": {"r²SCAN": 8.7, "HSE06": 9.7, "DD-PBE0": 9.9, "HISS": 11.2, "HSE06, relaxed": 9.6}, "range_in_decades": 2.5, "H's_rate_over_D's": 1.1}}}, {"hop": "from two H on metals to one H on metal and a hydroxyl", "saddles_on_the_way": 2, "H_moves_Å": [0.67, 2.19], "film's_change": {"furthest_move": "O by 1.06 Å", "move_over_0.5_Å": "3 O, 1 Ga and 1 Zn", "bonds_broken": "3 In–O and 1 Zn–O", "bonds_made": "2 In–O, 1 Ga–O and 1 Zn–O"}, "saddle": {"its_unstable_mode_moves_most": "H", "hydrogen": [{"nearest_O_Å": 2.467, "its_metals": "Ga at 1.78 Å (4 O), Zn at 1.79 Å (4 O)", "other_H_Å": 2.319, "Bader_charge_e": -0.52}, {"nearest_O_Å": 1.423, "next_O_Å": 2.6, "between_those_O_Å": 3.22, "nearest_O's_metals": "Zn at 1.99 Å (4 O), Zn at 2.04 Å (4 O), In at 2.20 Å (5 O)", "its_metals": "In at 1.95 Å (4 O), In at 2.19 Å (5 O)", "other_H_Å": 2.319, "Bader_charge_e": -0.06}], "atoms_within_3.5_Å_of_the_moving_H_xyz": "H 0.00 0.00 0.00; O 0.20 1.17 -0.78; In 1.13 0.11 1.58; In -0.23 -2.17 0.24; H -1.24 0.89 1.74; Zn -0.30 0.06 -2.35; O -1.07 -1.63 -1.72; Zn -1.36 2.37 -0.23; O 1.80 -2.00 0.94; In 2.34 1.58 -1.12; O 3.05 0.58 0.86; O -2.97 1.29 -0.31; Zn -2.96 0.43 1.46; O 1.10 1.93 2.50", "imaginary_wavenumber_cm⁻¹": 1278}, "end": {"hydrogen_is": "one H on metal and a hydroxyl", "hydrogen": [{"nearest_O_Å": 2.503, "its_metals": "Zn at 1.76 Å (4 O), Ga at 1.83 Å (5 O), In at 2.39 Å (3 O)", "other_H_Å": 2.141, "Bader_charge_e": -0.54}, {"nearest_O_Å": 0.98, "next_O_Å": 2.59, "between_those_O_Å": 3.06, "nearest_O's_metals": "Zn at 2.05 Å (4 O), Zn at 2.14 Å (4 O), In at 2.27 Å (5 O)", "other_H_Å": 2.141, "Bader_charge_e": 0.52}], "trapped_electrons": {"of_the_highest_filled_level": "In with 3 O has 12% (and gains 0.67 e), In with 5 O has 12% (and gains 0.48 e)", "closest_of_those_metals": "In–In at 2.81 Å, against 3.14 in the perfect film"}}, "end_over_the_start_eV": {"r²SCAN": 0.49, "HSE06": 0.31, "DD-PBE0": 0.31, "HISS": 0.31, "HSE06, relaxed": 0.32}, "barrier_eV": {"r²SCAN": 1.33, "HSE06": 1.31, "DD-PBE0": 1.33, "HISS": 1.42, "HSE06, relaxed": 1.31}, "barrier's_range_across_methods": {"eV": 0.11, "percent_of_their_mean": 8}, "zero-point_change_eV": -0.04, "rates": {"100 °C": {"prefactor_THz": 460.0, "log10_of_the_rate_per_second": {"HSE06": -3.0, "DD-PBE0": -3.3, "HISS": -4.6, "HSE06, relaxed": -3.1}, "range_in_decades": 1.5, "H's_rate_over_D's": 3.9}, "250 °C": {"prefactor_THz": 180.0, "log10_of_the_rate_per_second": {"HSE06": 1.6, "DD-PBE0": 1.5, "HISS": 0.5, "HSE06, relaxed": 1.6}, "range_in_decades": 1.1, "H's_rate_over_D's": 2.2}, "400 °C": {"prefactor_THz": 130.0, "log10_of_the_rate_per_second": {"HSE06": 4.3, "DD-PBE0": 4.2, "HISS": 3.5, "HSE06, relaxed": 4.3}, "range_in_decades": 0.8, "H's_rate_over_D's": 1.8}}, "notes": ["At the saddle, in r²SCAN, the highest filled level lies over the conduction edge or within 0.3 eV of it, so in a larger cell the band may take its electrons.", "At the end, in r²SCAN, the highest filled level lies over the conduction edge or within 0.3 eV of it, so in a larger cell the band may take its electrons."]}]}], "note_on_the_runs": "A run of rough relaxations has up to four, with the time of all and the steps of the longest.", "run_times": ["rough r²SCAN relaxations of a search, in our DFT code, 8 runs (169 atoms): 310 to 750 s each on 8 vCPUs (AMD EPYC).", "rough r²SCAN bands, with their saddles and descents, in our DFT code, 15 runs (169 atoms): 187 to 2,728 s each on 8 vCPUs (AMD EPYC).", "r²SCAN saddle search and single point, in our DFT code, 4 runs (169 atoms): 195 to 449 s each on 8 vCPUs (AMD EPYC).", "single points in HSE06, DD-PBE0, HISS, with the search for lower states, in our DFT code, 6 runs (169 atoms): 38 to 101 s each on one H200.", "HSE06 saddle search and single point, in our DFT code, 3 runs (169 atoms): 30 to 33 s each on one H200.", "r²SCAN relaxation and single point, in our DFT code, 3 runs (169 atoms): 218 to 279 s each on 8 vCPUs (AMD EPYC).", "HSE06 relaxation and single point, in our DFT code, 3 runs (169 atoms): 27 to 37 s each on one H200.", "the whole cell's rough r²SCAN force constants, by finite differences, in our DFT code, 4 runs (169 atoms): 164 to 251 s each on one H200.", "the whole cell's rough r²SCAN force constants, by finite differences, in our DFT code (169 atoms): 193 s on one H100.", "single points in r²SCAN, HSE06, DD-PBE0, HISS, with the search for lower states, in our DFT code, 2 runs (169 atoms): 47 to 54 s each on one H100."]}